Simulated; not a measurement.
{"formula": "Y3Rh", "space_group": "Pnma", "property": "magnetic ground state among collinear orders", "method": {"name": "r²SCAN", "program": "dft", "known_error": "On metals with no moment on V to Ni or in an f shell in our tests, it told rightly whether a magnet has a net moment or is an antiferromagnet in 4 of 7, gave moments to 7 of 18 that have no magnetic order, and made weak magnets' moments several times too large. Its competing phases and elements may have used any of our builds. Put on one zero, their energies agreed within 0.13 meV per atom in nine of ten, but about one magnetic run in fifty ended in another state."}, "notes": ["The moments are spins alone, and a site's is that within a sphere whose radius is about 0.4 of its atom's shortest bond.", "A label such as Y2 counts that element's sites, in the structure's order."], "caution": "Some of these results are doubtful; see the notes after them.", "values": {"magnetic_order": "ferromagnetic", "kind_of_order_is_decided_in_this_method": true, "net_moment_μB_per_formula_unit": 0.54, "magnetisation_T": 0.057, "site_moments_μB": {"Y2": 0.05, "Y1": 0.04, "Rh": 0.05}, "spin_polarisation_at_fermi_level_percent": -5, "list_of_orders": [{"order": "parallel spins", "energy_meV_per_magnetic_atom": 0}, {"order": "no moments", "energy_meV_per_magnetic_atom": 9.1}]}, "structure": {"cell": {"a": 7.149, "b": 9.6, "c": 6.356}, "sites": [["Y", "4c", 0.0391, 0.25, 0.1406], ["Y", "8d", 0.1725, 0.0652, 0.675], ["Rh", "4c", 0.3808, 0.25, 0.944]], "relaxed_in": "r²SCAN", "starting_structure": "a guess, made by putting other elements into another crystal's structure, and relaxing or resizing it with learned potentials"}, "ground_state": {"method": "r²SCAN", "program": "dft", "energy_above_hull_meV_per_atom": 0}, "notes_on_the_results": {"notes": ["By their coarse meshes of k-points, the list's energies can be several meV off.", "The polarisation is averaged over about 0.1 eV, and is negative since it favours the minority spin.", "The crystal's relaxation began in space group P2_12_12_1 with 16 atoms in the primitive cell, and ended within 0.03 Å of the higher symmetry of space group Pnma.", "DFT often gives a metal weak moments that the real one lacks, so this one's may not be real.", "This is the lowest state found from nine collinear starts. The list's distances and energies, per Y or Rh atom, are from rougher runs with fewer k-points, on the structure relaxed from parallel spins. With the two compared states relaxed and with the full k-points, the best other state lies 6.6 meV per Y or Rh atom higher."]}}